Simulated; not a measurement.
{"reaction": "Pt(CH3)3Cp + HI → Pt(CH3)2CpI + CH4", "what": "Protolysis in the gas: the I of HI takes the place of CH3 on Pt, and that leaves with its H.", "abbreviations": {"Cp": "cyclopentadienyl, C5H5"}, "about": "One reaction of two uncharged molecules in the gas. The first is a precursor for atomic layer or chemical vapour deposition, a fragment of one or the product of its earlier exchanges, and the other a co-reactant, etchant, by-product or radical that it may meet. Such reactions run where doses overlap, and are only analogues of those on a surface. The reaction was listed by rule, so the same pair may react faster in another way, and its molecules may never have been made. Each is taken as a monomer, though some, such as BH3 and many of Al's, dimerise. Formulas show which atoms are joined, and no multiple bonds.", "method": {"program": "PySCF 2.15.1, in Gaussian basis sets with density fitting. Elements beyond Kr have scalar-relativistic core potentials, and lighter ones no relativity.", "search": "The learned potential OrbMol-v2 searched each molecule's shapes, conformers and spins. It sought the path from random guesses with the bonds half made, and by drawing the free molecules together, and followed each saddle down on both sides. Isomers of one complex are taken to interconvert freely.", "structures": "The lowest few forms of each molecule and the lowest path's saddles were relaxed in ωB97X-D3(BJ), in def2-TZVP with def2-SVP on C and H. So were that path's intermediates, and the reactants' complex and the deepest one where the potential binds them by over 34 kJ/mol, in one whole spin. That functional also gave the harmonic vibrations (by finite differences), the dipoles, the Mayer bond orders and the Hirshfeld charges, whose free atoms are spherical, spin-restricted Hartree–Fock ones.", "energies": "Single points on those structures in def2-TZVPD, with no counterpoise correction. ωB97M-V is the main method, and each molecule has the spin that is lowest in it. Open shells are unrestricted, and so is a singlet saddle, pair's complex or molecule with a partly filled d shell, where ωB97X-D3(BJ) finds that lower. Those states were tested for stability only in that functional, from which the others start. The d⁰ molecules of Cr, Ru and Os were tested too, unless a doubt says otherwise, but are taken as open shells only where all four functionals prefer that by 8 kJ/mol or more, since exact exchange favours it. Other singlet molecules are restricted and untested. r²SCAN has no exact exchange, and usually puts barriers too low. Spin–orbit coupling is left out, but for the levels of free O, OH and halogen atoms, which are from separate first-order PBE0 runs in our DFT code.", "thermal_terms": "Ideal gases at 1 bar, of rigid rotors with unscaled harmonic vibrations, each in one conformer. The entropy of modes under about 100 cm⁻¹ is damped by Grimme's formula. All the methods share these terms.", "rates": "Transition-state theory from the free reactants over each saddle, with Eckart's tunnelling. That is in series with their meeting, as hard spheres 5 Å across, and with the products' parting, by detailed balance with such a meeting (or for a single product, with its falling apart at kT/h). They're forward rates, in the limit of high pressure, with any complex in a steady state. An error of 10 kJ/mol changes one eightfold at 300 °C. The shared entropies' error can be tenfold too, and isn't in the spread."}, "known_errors": ["Against measurements on small molecules, ωB97M-V missed three of our five marks. Its reaction enthalpies are off by 7 kJ/mol on average (8%) in 27 cases with no transition metal, which passed, and by 20 (24%) in 14 with one, which missed. Its 16 rates of abstraction are off threefold on average, which passed. Its 12 other rates are off twentyfold, and their changes between like cases by 106%, which missed. The worst are its only two of transition metals: Ti(NMe2)4 with NH3 is ten million times too slow, for no known reason, and Fe(CO)4 with H2, which changes spin, 20,000 times too fast. Its 20 activation energies are off by 7 kJ/mol (42%), which missed. In that order CCSD(T), which lacks that Ti case, is off by 6%, 16%, elevenfold, eightfold and 21%. Four more cases have no calculated rate. Nearly all the rates are of silanes and germanes, and none is of Mo, W, Ru, Rh or Ir, nor of an exchange between centres, a silylation, an addition to an oxo or a transfer of O.", "In 47 random cases with a rate, most of them small, a separate search from other random starts gave one over ten times higher in 1 (2%), by 300,000 times, and over ten times lower in 2.", "DFT refines only the potential's lowest saddle for a stage, unless that fails. "], "molecules": {"Pt(CH3)3Cp": {"spin": "singlet", "reacting_bonds": ["Pt–C 2.05 Å, order 0.94"], "charges_e": ["Pt +0.49"], "dipole_D": 1.34, "symmetry_number": 1}, "HI": {"spin": "singlet", "reacting_bonds": ["H–I 1.61 Å, order 0.99"], "dipole_D": 0.51, "symmetry_number": 1}, "Pt(CH3)2CpI": {"spin": "singlet", "reacting_bonds": ["Pt–I 2.58 Å, order 0.82"], "charges_e": ["Pt +0.45"], "dipole_D": 5.0, "symmetry_number": 1}, "CH4": {"spin": "singlet", "reacting_bonds": ["H–C 1.10 Å, order 1.00"], "dipole_D": 0.0, "symmetry_number": 12}}, "reaction_enthalpy_at_298_K_kJ_mol": {"ωB97M-V": -114.3, "PW6B95-D3(BJ)": -123.0, "PBE0-D3(BJ)": -119.2, "r²SCAN-D4": -115.9, "range": "8.7 kJ/mol, 7% of their mean size", "signs": "agree"}, "of_which_zero_point_kJ_mol": 10.0, "reaction_entropy_at_298_K_J_mol_K": -23.1, "ωB97M-V_reaction_free_energy_at_1_bar_kJ_mol": {"100 °C": -105.9, "200 °C": -103.7, "300 °C": -101.5, "400 °C": -99.2}, "paths": [{"whole_spin": "singlet", "tries": 176, "path": "The lowest found. A lower one may exist.", "stages": [{"imaginary_mode_cm-1": "892i", "enthalpy_over_the_free_reactants_at_298_K_kJ_mol": {"ωB97M-V": 93.1, "PW6B95-D3(BJ)": 86.2, "PBE0-D3(BJ)": 74.8, "r²SCAN-D4": 74.0, "range": "19.1 kJ/mol, 23% of their mean size", "signs": "agree"}, "of_which_zero_point_kJ_mol": 5.0, "entropy_at_298_K_J_mol_K": -166.4, "parting": ["Pt–C 2.23 Å, order 0.61", "H–I 2.16 Å, order 0.46"], "forming": ["Pt–I 3.67 Å, order 0.09", "H–C 1.37 Å, order 0.41"], "other_bonds_between_the_two": ["Pt–H 1.86 Å, order 0.19"], "charge_on_the_first_reactants_atoms_e": 0.46, "structure_Å": "Pt 0.00 0.00 0.00; C 1.05 0.61 1.87; H 2.13 0.74 1.72; H 0.87 0.16 2.86; H 0.54 1.58 1.87; C 0.73 1.81 -0.68; H 1.79 1.93 -0.43; H 0.61 1.86 -1.77; H 0.15 2.61 -0.20; C 1.72 -0.69 -0.90; H 1.70 -1.78 -0.83; H 2.60 -0.32 -0.36; H 1.76 -0.35 -1.95; C -1.77 -1.39 0.62; H -1.69 -2.03 1.49; C -2.27 -0.03 0.61; H -2.68 0.51 1.46; C -2.14 0.47 -0.70; H -2.40 1.48 -1.04; C -1.47 -0.54 -1.50; H -1.27 -0.47 -2.57; C -1.34 -1.72 -0.67; H -0.89 -2.67 -0.97; I 1.34 -2.73 2.06; H 0.91 -0.69 1.47"}, {"saddle_between": "an intermediate that of the reacting bonds has only the old Pt–C and the new H–C and the products' complex, by descents on the potential, whose saddle is like this one", "imaginary_mode_cm-1": "64i", "enthalpy_over_the_free_reactants_at_298_K_kJ_mol": {"ωB97M-V": 82.5, "PBE0-D3(BJ)": 77.9, "r²SCAN-D4": 76.2, "range": "6.3 kJ/mol, 8% of their mean size", "signs": "agree"}, "of_which_zero_point_kJ_mol": 14.8, "entropy_at_298_K_J_mol_K": -153.6, "parting": ["Pt–C 2.59 Å, order 0.32", "H–I 2.74 Å, order 0.12"], "forming": ["Pt–I 3.64 Å, order 0.23", "H–C 1.14 Å, order 0.76"], "other_bonds_between_the_two": ["Pt–H 1.94 Å, order 0.19"], "charge_on_the_first_reactants_atoms_e": 0.64, "structure_Å": "Pt 0.00 0.00 0.00; C 0.70 0.82 1.75; H 1.69 1.27 1.60; H 0.77 0.02 2.49; H 0.01 1.60 2.10; C 0.79 1.71 -0.82; H 1.89 1.67 -0.74; H 0.51 1.70 -1.88; H 0.41 2.60 -0.29; C 2.25 -1.27 0.17; H 1.69 -1.83 0.93; H 2.93 -0.55 0.63; H 2.78 -1.98 -0.48; C -1.59 -1.77 0.22; H -1.36 -2.77 0.58; C -1.92 -0.67 1.00; H -2.00 -0.63 2.09; C -2.01 0.49 0.10; H -2.34 1.49 0.40; C -1.96 -0.02 -1.27; H -2.00 0.57 -2.18; C -1.61 -1.36 -1.19; H -1.33 -1.99 -2.04; I 1.11 -0.94 -3.34; H 1.65 -0.77 -0.66"}], "lowest_complexes_found": [{"what": "an intermediate that of the reacting bonds has only the old Pt–C and the new H–C", "enthalpy_over_the_free_reactants_at_298_K_kJ_mol": {"ωB97M-V": 84.9, "PW6B95-D3(BJ)": 81.2, "PBE0-D3(BJ)": 80.5, "r²SCAN-D4": 81.8, "range": "4.4 kJ/mol, 5% of their mean size", "signs": "agree"}, "entropy_at_298_K_J_mol_K": -143.5, "parting": ["Pt–C 2.50 Å, order 0.37", "H–I 2.74 Å, order 0.14"], "forming": ["Pt–I 3.78 Å, order 0.16", "H–C 1.15 Å, order 0.72"], "other_bonds_between_the_two": ["Pt–H 1.89 Å, order 0.20"], "charge_on_the_first_reactants_atoms_e": 0.65}]}], "rates": {"°C": [100, 200, 300, 400], "log10_rate_constant_cm3_per_molecule_and_s": {"ωB97M-V": [-27.9, -25.0, -23.1, -21.7], "PBE0-D3(BJ)": [-25.6, -23.2, -21.6, -20.5], "r²SCAN-D4": [-25.5, -23.1, -21.5, -20.4], "range": [2.4, 1.9, 1.6, 1.3]}, "ωB97M-V_log10_chance_per_collision": [-18.2, -15.4, -13.6, -12.2], "ωB97M-V_limited_at_300_°C_by": "a saddle", "ωB97M-V_tunnelling_factor_at_the_highest_saddle": [1.7, 1.4, 1.2, 1.2]}, "doubts": ["Some of these results are doubtful; see the notes after them."], "notes_on_the_results": {"doubts": ["The singlet saddle didn't converge in PW6B95-D3(BJ)."]}, "run_times": ["search over shapes, conformers and spins, with the learned potential OrbMol-v2, 4 runs (2 to 23 atoms): 7 to 211 s each on 4 vCPUs (AMD EPYC, Intel Xeon).", "ωB97X-D3(BJ) relaxations and vibrations, and single points in four functionals, in PySCF, 2 runs (20 to 23 atoms): 1,538 to 2,069 s each on 8 vCPUs (AMD EPYC).", "ωB97X-D3(BJ) relaxations and vibrations, and single points in four functionals, in PySCF, 2 runs (2 to 5 atoms): 11 to 15 s each on 4 vCPUs (AMD EPYC).", "search for a reaction's path, with the learned potential OrbMol-v2, 2 runs (25 atoms): 1,391 to 1,514 s each on 16 vCPUs (AMD EPYC).", "ωB97X-D3(BJ) saddle search and vibrations, and single points in four functionals, in PySCF, 2 runs (25 atoms): 2,654 to 8,047 s each on 8 vCPUs (Intel Xeon).", "ωB97X-D3(BJ) relaxation of a complex, its vibrations, and single points in four functionals, in PySCF (25 atoms): 4,068 s on 8 vCPUs (Intel Xeon)."]}